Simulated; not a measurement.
{"formula": "LaPdAl4Ge2", "space_group": "R-3m", "property": "Bader charges", "method": {"name": "r²SCAN, with Bader's analysis of the density", "program": "our DFT code", "known_error": "In our tests on over 100 crystals, our DFT code's and VASP's mean charges of an element differed by 0.01 e in the median, and by about 0.3 e at most, in perchlorates, where our DFT code's match a calculation with all the electrons."}, "notes": ["A Bader charge is not an oxidation state: in a salt it's usually smaller, and in an alloy it also counts how the atoms share the space.", "Our own script averages the atoms' charges, and gives any maximum of the density on a bond between two like atoms of a non-metal or metalloid to those atoms.", "Electrons between the atoms, as in an electride, count as an atom's unless the density has a maximum there."], "values": {"mean_charges_e": {"La": 1.5, "Pd": -3.78, "Al": 1.7, "Ge": -2.26}, "mean_basin_volumes_Å3": {"La": 23.2, "Pd": 35.7, "Al": 9.1, "Ge": 34.1}}, "structure": {"cell": {"a": 4.196, "c": 32.165}, "sites": [["La", "3a", 0, 0, 0], ["Pd", "3b", 0, 0, 0.5], ["Al", "6c", 0, 0, 0.1903], ["Al", "6c", 0, 0, 0.4217], ["Ge", "6c", 0, 0, 0.2737]], "relaxed_in": "r²SCAN", "starting_structure": "a guess, made by putting other elements into another crystal's structure, and relaxing or resizing it with learned potentials"}, "ground_state": {"method": "r²SCAN", "program": "our DFT code", "energy_above_hull_meV_per_atom": 0, "magnetic_order": "none"}, "run_times": {"this_property": ["Our DFT code, r²SCAN single point with Bader charges (8 atoms, 675 k-points): 19 s on 4 vCPUs (AMD EPYC)."]}}